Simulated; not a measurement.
{"series": "The 180° wall on (010), with the tetragonal pattern kept and the polar layers in register, moving so that each oxygen stays within its own tetrahedron of cations, in HfO₂, with N in place of O, with a charge of −1, at (0.25, 0.25, 0.25) of the non-polar parent's cell", "what_changes": "the biaxial strain", "about": "These values are gathered from the members' own records, and the series may have further members that aren't given here. A pair of members is compared in the methods that have both. The methods disagree on it if two put it in opposite orders, each by more than any stated margin, and it's otherwise too close to tell if one is within that margin. Signs are counted likewise. A percentage is null where the mean size is within the margin. Agreement between methods doesn't show that they're right.", "quantities": [{"quantity": "the defect's binding energy to the wall, in eV", "methods_and_checks": ["Plane-wave PAW DFT at 0 K in the DFT code. The structures are r²SCAN+rVV10's, and the other methods are single points on those, scaled to their own lattices. No measured binding energy was found. In cells of 1.5 to 2.25 times the area, those of 54 cases in wurtzites changed on average by 7% of their mean size (one more took another form), three in PbTiO₃ by 27% and nine in HfO₂ by 23%."], "members": [{"member": "−1%", "r²SCAN": 0.004, "LDA": 0.012}, {"member": "0%", "r²SCAN": 0.004, "PBEsol": 0.004, "LDA": 0.004, "HSE06": 0.004}]}, {"quantity": "the barrier of the step through the defect, as the mean of its two directions, less the clean wall's, in eV", "methods_and_checks": ["Plane-wave PAW DFT at 0 K in the DFT code. The structures are r²SCAN+rVV10's, and the other methods are single points on those, scaled to their own lattices. These barriers are for a periodic cell, and none has been checked against a measurement. In AlN eight defects' effects on one changed by 100% of their mean size, on average, in a cell of twice the area."], "members": [{"member": "−1%", "note": "The LDA's value may leave out a well halfway through the step.", "r²SCAN+rVV10": 0.113, "r²SCAN": 0.092, "PBEsol": 0.12, "LDA": 0.153, "HSE06": 0.103}, {"member": "0%", "note": "The LDA's value may leave out a well halfway through the step.", "r²SCAN+rVV10": 0.077, "r²SCAN": 0.059, "PBEsol": 0.083, "LDA": 0.11, "HSE06": 0.064}], "agreement": {"margin": 0.02, "all methods": {"on_each_member's_sign": {"agree": 2, "disagree": 0}, "on_each_pair's_order": {"agree": 1, "disagree": 0}}, "r²SCAN against r²SCAN+rVV10": {"on_each_member's_sign": {"agree": 2, "disagree": 0}, "on_each_pair's_order": {"agree": 1, "disagree": 0}, "mean_difference": -0.0195, "mean_absolute_difference_as_percent_of_the_mean_size": 20.5, "mean_absolute_difference_in_changes_between_members_as_percent_of_their_mean_size": 8.3}, "PBEsol against r²SCAN+rVV10": {"on_each_member's_sign": {"agree": 2, "disagree": 0}, "on_each_pair's_order": {"agree": 1, "disagree": 0}, "mean_difference": 0.0065, "mean_absolute_difference_as_percent_of_the_mean_size": 6.8, "mean_absolute_difference_in_changes_between_members_as_percent_of_their_mean_size": 2.8}, "LDA against r²SCAN+rVV10": {"on_each_member's_sign": {"agree": 2, "disagree": 0}, "on_each_pair's_order": {"agree": 1, "disagree": 0}, "mean_difference": 0.0365, "mean_absolute_difference_as_percent_of_the_mean_size": 38.4, "mean_absolute_difference_in_changes_between_members_as_percent_of_their_mean_size": 19.4}, "HSE06 against r²SCAN+rVV10": {"on_each_member's_sign": {"agree": 2, "disagree": 0}, "on_each_pair's_order": {"agree": 1, "disagree": 0}, "mean_difference": -0.0115, "mean_absolute_difference_as_percent_of_the_mean_size": 12.1, "mean_absolute_difference_in_changes_between_members_as_percent_of_their_mean_size": 8.3}}}, {"quantity": "the highest climb to pass the defect, in the harder direction, less the clean wall's barrier, in eV", "methods_and_checks": ["Plane-wave PAW DFT at 0 K in the DFT code. The structures are r²SCAN+rVV10's, and the other methods are single points on those, scaled to their own lattices. These barriers are for a periodic cell, and none has been checked against a measurement. In AlN eight defects' effects on one changed by 100% of their mean size, on average, in a cell of twice the area."], "members": [{"member": "−1%", "note": "The LDA's value may leave out a well halfway through the step.", "r²SCAN+rVV10": 0.232, "r²SCAN": 0.218, "PBEsol": 0.246, "LDA": 0.277, "HSE06": 0.235}, {"member": "0%", "note": "The LDA's value may leave out a well halfway through the step.", "r²SCAN+rVV10": 0.197, "r²SCAN": 0.185, "PBEsol": 0.209, "LDA": 0.227, "HSE06": 0.199}], "agreement": {"margin": 0.02, "all methods": {"on_each_member's_sign": {"agree": 2, "disagree": 0}, "on_each_pair's_order": {"agree": 1, "disagree": 0}}, "r²SCAN against r²SCAN+rVV10": {"on_each_member's_sign": {"agree": 2, "disagree": 0}, "on_each_pair's_order": {"agree": 1, "disagree": 0}, "mean_difference": -0.013, "mean_absolute_difference_as_percent_of_the_mean_size": 6.1, "mean_absolute_difference_in_changes_between_members_as_percent_of_their_mean_size": 5.7}, "PBEsol against r²SCAN+rVV10": {"on_each_member's_sign": {"agree": 2, "disagree": 0}, "on_each_pair's_order": {"agree": 1, "disagree": 0}, "mean_difference": 0.013, "mean_absolute_difference_as_percent_of_the_mean_size": 6.1, "mean_absolute_difference_in_changes_between_members_as_percent_of_their_mean_size": 5.7}, "LDA against r²SCAN+rVV10": {"on_each_member's_sign": {"agree": 2, "disagree": 0}, "on_each_pair's_order": {"agree": 1, "disagree": 0}, "mean_difference": 0.0375, "mean_absolute_difference_as_percent_of_the_mean_size": 17.5, "mean_absolute_difference_in_changes_between_members_as_percent_of_their_mean_size": 42.9}, "HSE06 against r²SCAN+rVV10": {"on_each_member's_sign": {"agree": 2, "disagree": 0}, "on_each_pair's_order": {"agree": 1, "disagree": 0}, "mean_difference": 0.0025, "mean_absolute_difference_as_percent_of_the_mean_size": 1.2, "mean_absolute_difference_in_changes_between_members_as_percent_of_their_mean_size": 2.9}}}]}